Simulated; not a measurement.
{"series": "The size of Ca on a site of Ga in crystals with a gap, at the charge -1", "what_changes": "the host", "about": "These values are gathered from the members' own records, and the series may have further members that aren't given here. A pair of members is compared in the methods that have both. The methods disagree on it if two put it in opposite orders, each by more than any stated margin, and it's otherwise too close to tell if one is within that margin. Signs are counted likewise. A percentage is null where the mean size is within the margin. Agreement between methods doesn't show that they're right.", "quantities": [{"quantity": "the relaxation volume with the Fermi level tied to the valence band's edge, in Å³", "methods_and_checks": ["Plane-wave PAW DFT, from supercells' stresses, with each method on its own lattice. Against measurements, and as a share of their mean size, HSE06 missed the volumes of 12 dopants in Si, Ge, GaAs and diamond by 20% on average, the pressure shifts of 16 levels in Si, Ge, GaAs and InP by 19%, and the traceless dipoles of 6 defects in Si and diamond by 26%, with every clear sign right. Most of those levels' shifts are largely the band's own. No other host was checked, and so no oxide or nitride."], "members": [{"member": "wurtzite GaN", "HSE06": 11.2, "DD-r²SCAN": 11.1, "r²SCAN": 11.0, "HSEsol": 10.8}, {"member": "zinc-blende GaAs", "HSE06": 21.5, "DD-r²SCAN": 21.4, "r²SCAN": 21.3}, {"member": "β-Ga2O3", "HSE06": 12.8, "DD-r²SCAN": 12.5, "r²SCAN": 12.7, "HSEsol": 12.2}], "agreement": {"margin": 0.7, "all methods": {"on_each_member's_sign": {"agree": 3, "disagree": 0}, "on_each_pair's_order": {"agree": 3, "disagree": 0}}, "DD-r²SCAN against HSE06": {"on_each_member's_sign": {"agree": 3, "disagree": 0}, "on_each_pair's_order": {"agree": 3, "disagree": 0}, "mean_difference": -0.167, "mean_absolute_difference_as_percent_of_the_mean_size": 1.1, "mean_absolute_difference_in_changes_between_members_as_percent_of_their_mean_size": 1.9}, "r²SCAN against HSE06": {"on_each_member's_sign": {"agree": 3, "disagree": 0}, "on_each_pair's_order": {"agree": 3, "disagree": 0}, "mean_difference": -0.167, "mean_absolute_difference_as_percent_of_the_mean_size": 1.1, "mean_absolute_difference_in_changes_between_members_as_percent_of_their_mean_size": 1.0}, "HSEsol against HSE06": {"on_each_member's_sign": {"agree": 2, "disagree": 0}, "on_each_pair's_order": {"agree": 1, "disagree": 0}, "mean_difference": -0.5, "mean_absolute_difference_as_percent_of_the_mean_size": 4.2, "mean_absolute_difference_in_changes_between_members_as_percent_of_their_mean_size": 12.5}}}]}